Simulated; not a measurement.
{"film": "amorphous In–Si oxide (In:Si = 5:1)", "defect": "an oxygen vacancy", "series": "Oxygen vacancies in amorphous In–Si oxide (In:Si = 5:1), from site to site", "method": "Plane-wave PAW DFT in our DFT code, at the one k-point (¼, ¼, ¼) and at the film's own fixed lattice. r²SCAN found the structures, with the middle of a smooth cutoff at 330 eV in the searches and then at 540 eV. HSE06, DD-PBE0 and HISS are single points at those structures, at 510 eV. DD-PBE0 has 1/ε∞ = 0.274 of exact exchange, by the film's calculated ε∞, and HISS is a double range-separated hybrid. An even number of electrons was relaxed without spin, and then tested for a lower magnetic state in r²SCAN, but in the hybrids only at saddles with a narrow gap. \"HSE06, relaxed\" is no single point, but has each structure converged again in HSE06. At each charge DFT relaxed starting structures about the site, and for a full shell that stayed there a learned potential proposed more. The lowest form at the site was taken, which needn't be the lowest in the cell. Where hops were searched, it then settled, step by step, into any lower minimum that it reaches with its electrons kept, either over less than 0.2 eV or, if that minimum is no hop away, by a way no higher than its lowest hop. Values are for the settled form unless they say otherwise. A vacancy lies at that O site of the perfect film which is left over when all O are matched to those by the least movement, so it can move while trapped electrons stay on some of the same metals. An ionised one often settles at another site, and its main level then includes that move. Annealing, which wasn't done, would let an ionised one find lower sites and the glass close up further about it, and so raise its levels. Where no other start held two electrons, some moved metals or an O by 1 to 3 Å to make room for them, and how fast such a form arises is unknown. A hop moves an O or H by over 1.5 Å to another site, or changes what an H is bonded to. It keeps any trapped electrons at every minimum and saddle on its way, and in r²SCAN has a barrier back of at least 0.15 eV. Its barrier is r²SCAN's highest saddle over the start, with no zero-point energy or correction for images. Where it has several, those within 0.1 eV of that one were tested too, and some lower ones, as where its prefactor is large. Its rate adds the waiting time over any of them that lengthens the wait by a quarter or more in some method. An untested one may still be the slowest. A rate is along that one way, and counts no time in any minimum but the start. A hop's end may fall further. A single hop may be undone, so these aren't the activation energies of diffusion. Climbing-image nudged elastic bands (NEBs) ran towards the likeliest neighbouring minima. A saddle was sought at each hump, and any that converged was relaxed down both sides, until saddles, or NEBs with no hump, joined the two ends, or a few rounds had run. The lowest hops found are given, with each sort of end in turn. Rates are from harmonic transition-state theory with quantum modes and no thermal expansion, times Skodje and Truhlar's tunnelling factor for a parabolic barrier. A prefactor is one saddle's rate divided by exp(−barrier/kT), so it includes the zero-point energy, which the barrier leaves out. Every method's rate has r²SCAN's prefactor, in which any other mode within 15 cm⁻¹ of zero counts as 15. The modes are the whole cell's, at the lower cutoff. Structures and charges are r²SCAN's. A metal counts as bonded to O and to H within 2.65 and 2.45 Å for In and 2.15 and 1.95 Å for Si. A bond to O is broken or made if it passes that by 0.15 Å on both sides. Coordinates are in Å from the O, the vacant site, the H or the middle of two H.", "film's_making": "The film is modelled by 6 cubic and periodic cells of 155 atoms, with no surface and no hydrogen of their own. They're fully oxidised (In at +3, Si at +4), so no cation dopes them, and they have no carriers. A learned potential cooled each from a melt, at 30 K/ps from 1,900 to 700 K, at no pressure. Its cations began mixed at random, and cells so small can't show whether they would separate. r²SCAN relaxed the cells to zero pressure, though a cube keeps a shear stress, mostly of 1 to 2 GPa, and aged them: it put a vacancy (neutral, and +2) or a proton at each O, or a hydride beside each metal atom, relaxed, undid that and relaxed again, and kept forms that were over 0.04 eV lower with no O–O or metal–metal bond. A wider search can still find lower ones. A sputtered or ALD film isn't made so, and its structure may differ.", "known_errors": "A random sample of defects was repeated, across some tens of amorphous oxides of In or Sn with various other cations. At the same structures, 55 r²SCAN barriers differed in VASP by 0.04 eV (root mean square; 5% of their mean). Against the RPA at the same structures, 227 barriers differed by 14% of their mean in r²SCAN, 8% in HSE06, 7% in DD-PBE0 and 18% in HISS (root mean squares). On average r²SCAN's were 7% lower, and HISS's 7% higher. The following tests are of the same methods in amorphous In–Ga–Zn oxides, and not in this film. At 34 sites r²SCAN's search was repeated with twice the effort and another seed. Of their 50 lowest barriers, 37 stayed within 0.05 eV. The rest moved by a median of 24%, and three several-fold, mostly as the defect began in another form. At the full cutoff and with opposite finite differences, 12 hops' r²SCAN prefactors moved by 0.08 of a decade (root mean square; 20%), but the harmonic approximation itself wasn't tested. Converged again in cells eight times as large, in r²SCAN at the lower cutoff, 61 barriers moved by 0.10 eV (root mean square; 12% of their mean), and most where the defect rearranges the film widely. Nine more had saddles whose filled level lay over r²SCAN's conduction edge or within 0.3 eV of it, and at least four of those ionised. Even with their electrons kept at the defect, the nine fell by 25% on average (17% in HSE06 at those structures), and two by over 75%. ", "lab_check": "Nothing that this method gives for defects in this film has been checked against measurements. Against six measured amorphous oxides with Sn or Mg, HSE06's gaps were on average 31% too narrow, and HISS's and DD-PBE0's 12 and 15% off (root mean squares). What follows is of the same method in oxides of In, Ga and Zn alone. We found no measured barrier or rate that is known to be this defect's, so these values are unchecked. Models of films' anneals and transistors' drift that were built on like calculations have missed their tests against measurements.", "cell": {"atoms": "In50 Si10 O95", "side_Å": 12.62, "film's_density_g/cm³": 6.14}, "site": "cell 6, site 103 (In3), an O that was chosen at random, apart from its cell's others", "charges": [{"charge": "+2", "start": {"vacant_O_site_in_the_perfect_film": {"its_metals_(and_how_many_O_each_has)": "In at 2.01 Å (5 O), In at 2.09 Å (6 O), In at 2.10 Å (6 O)", "Bader_charge_e": -1.25, "electron's_potential_energy_over_the_mean_at_O_eV": 0.29}}, "search": "14 relaxations at neighbouring places, 41 NEBs and 54 saddles", "hops": [{"hop": "the vacancy moves", "saddles_on_the_way": 1, "film's_change": {"furthest_move": "O by 1.55 Å", "move_over_0.5_Å": "3 O and 2 In", "bonds_broken": "3 In–O", "bonds_made": "1 In–O"}, "saddle": {"its_unstable_mode_moves_most": "O", "moving_O's_metals": "In at 2.03 Å (5 O), In at 2.06 Å (5 O)", "atoms_within_3.5_Å_of_the_moving_O_xyz": "O 0.00 0.00 0.00; In 1.52 -0.95 0.96; In -2.02 0.34 -0.24; O -1.13 1.31 -2.01; In 0.08 2.63 -0.99; In -0.33 -1.85 -2.15; O 3.00 0.39 0.24; O -2.18 1.96 1.09; O 0.35 -2.10 2.28; O 1.78 -1.45 -2.14; In -0.77 1.83 2.61; O -0.49 -3.24 -0.40; O -1.41 -0.19 3.09; O -3.06 -1.37 0.62; O 0.56 3.26 1.02", "imaginary_wavenumber_cm⁻¹": 158}, "end": {"metals_about_the_emptied_site": "In4"}, "end_over_the_start_eV": {"r²SCAN": 0.18, "HSE06": 0.09, "DD-PBE0": 0.08, "HISS": 0.02}, "barrier_eV": {"r²SCAN": 0.57, "HSE06": 0.59, "DD-PBE0": 0.59, "HISS": 0.62}, "barrier's_range_across_methods": {"eV": 0.04, "percent_of_their_mean": 7}, "repeats": [{"method": "r²SCAN in VASP 6.6.1, with its usual PAW potentials (In_d, Si, O and H), at 600 eV and at the same k-point and structures. Where a filled level lies within 0.5 eV of the conduction edge, the lower of a singlet and a triplet is taken. A charged cell's PBEsol start warns of BRMIX, as it begins from neutral atoms.", "barrier_eV": 0.56}], "zero-point_change_eV": -0.03, "rates": {"100 °C": {"prefactor_THz": 32.0, "log10_of_the_rate_per_second": {"r²SCAN": 5.7, "HSE06": 5.6, "DD-PBE0": 5.5, "HISS": 5.2}, "range_in_decades": 0.5}, "250 °C": {"prefactor_THz": 31.0, "log10_of_the_rate_per_second": {"r²SCAN": 7.9, "HSE06": 7.8, "DD-PBE0": 7.8, "HISS": 7.6}, "range_in_decades": 0.4}, "400 °C": {"prefactor_THz": 30.0, "log10_of_the_rate_per_second": {"r²SCAN": 9.2, "HSE06": 9.1, "DD-PBE0": 9.0, "HISS": 8.9}, "range_in_decades": 0.3}}, "notes": ["At the saddle, relaxing in HSE06 led to another structure, with a move of 0.6 Å, so that has no value."]}, {"hop": "the vacancy moves", "saddles_on_the_way": 3, "film's_change": {"furthest_move": "In by 2.40 Å", "move_over_0.5_Å": "8 In, 12 O and 1 Si", "bonds_broken": "13 In–O", "bonds_made": "15 In–O"}, "saddle": {"its_unstable_mode_moves_most": "O", "moving_O's_metals": "In at 2.02 Å (5 O), In at 2.09 Å (6 O)", "atoms_within_3.5_Å_of_the_moving_O_xyz": "O 0.00 0.00 0.00; In -1.36 -1.00 -1.10; In 0.64 0.18 1.98; O 2.01 1.66 1.39; O -0.94 0.32 -2.80; O -0.67 2.04 2.07; O -1.60 -2.52 0.65; In -2.52 1.53 1.02; In 2.66 1.71 -0.62; O 2.61 -1.00 1.76; O -0.72 -0.97 3.13; In 2.71 -1.99 -0.12", "imaginary_wavenumber_cm⁻¹": 126}, "end": {"metals_about_the_emptied_site": "In4"}, "end_over_the_start_eV": {"r²SCAN": 0.94, "HSE06": 0.75, "DD-PBE0": 0.72, "HISS": 0.6}, "barrier_eV": {"r²SCAN": 1.51, "HSE06": 1.4, "DD-PBE0": 1.39, "HISS": 1.36}, "barrier's_range_across_methods": {"eV": 0.15, "percent_of_their_mean": 11}, "zero-point_change_eV": 0.06, "rates": {"100 °C": {"prefactor_THz": 0.012, "log10_of_the_rate_per_second": {"r²SCAN": -10.3, "HSE06": -8.8, "DD-PBE0": -8.7, "HISS": -8.3}, "range_in_decades": 2.1}, "250 °C": {"prefactor_THz": 0.016, "log10_of_the_rate_per_second": {"r²SCAN": -4.3, "HSE06": -3.3, "DD-PBE0": -3.2, "HISS": -2.9}, "range_in_decades": 1.5}, "400 °C": {"prefactor_THz": 0.019, "log10_of_the_rate_per_second": {"r²SCAN": -1.0, "HSE06": -0.2, "DD-PBE0": -0.1, "HISS": 0.1}, "range_in_decades": 1.1}}}, {"hop": "the vacancy moves", "saddles_on_the_way": 3, "at_the_highest": "a rearrangement on the way", "film's_change": {"furthest_move": "O by 2.31 Å", "move_over_0.5_Å": "13 O and 7 In", "bonds_broken": "13 In–O", "bonds_made": "18 In–O"}, "saddle": {"its_unstable_mode_moves_most": "O", "moving_O's_metals": "In at 2.12 Å (5 O), In at 2.25 Å (6 O), In at 2.52 Å (6 O)", "atoms_within_3.5_Å_of_the_moving_O_xyz": "O 0.00 0.00 0.00; In -0.97 -0.58 1.80; In -0.36 0.38 -2.19; In 0.38 -2.44 -0.52; O -2.60 -0.26 0.45; In -0.59 2.41 1.28; O 1.00 0.04 2.75; O 0.66 -1.55 -2.41; Si -2.73 -1.42 -0.72; O -1.74 -2.66 -0.27; O 2.93 1.33 -0.05; O -2.24 -0.85 -2.17; O 2.54 -2.15 -0.33; O 1.32 1.67 -2.60; O -1.40 1.28 2.80", "imaginary_wavenumber_cm⁻¹": 169}, "end": {"metals_about_the_emptied_site": "In3"}, "end_over_the_start_eV": {"r²SCAN": 0.37, "HSE06": 0.12, "DD-PBE0": 0.06, "HISS": -0.15}, "barrier_eV": {"r²SCAN": 1.69, "HSE06": 1.58, "DD-PBE0": 1.56, "HISS": 1.53}, "barrier's_range_across_methods": {"eV": 0.16, "percent_of_their_mean": 10}, "zero-point_change_eV": 0.07, "rates": {"100 °C": {"prefactor_THz": 0.049, "log10_of_the_rate_per_second": {"r²SCAN": -12.1, "HSE06": -10.7, "DD-PBE0": -10.4, "HISS": -10.0}, "range_in_decades": 2.2}, "250 °C": {"prefactor_THz": 0.068, "log10_of_the_rate_per_second": {"r²SCAN": -5.4, "HSE06": -4.4, "DD-PBE0": -4.2, "HISS": -3.9}, "range_in_decades": 1.5}, "400 °C": {"prefactor_THz": 0.079, "log10_of_the_rate_per_second": {"r²SCAN": -1.8, "HSE06": -0.9, "DD-PBE0": -0.8, "HISS": -0.6}, "range_in_decades": 1.2}}}], "notes": ["At the start, relaxing in HSE06 led to another structure, with a move of 0.5 Å, so that has no value."]}, {"charge": "0", "start": {"vacant_O_site_in_the_perfect_film": {"its_metals_(and_how_many_O_each_has)": "In at 2.01 Å (5 O), In at 2.09 Å (6 O), In at 2.10 Å (6 O)", "Bader_charge_e": -1.25, "electron's_potential_energy_over_the_mean_at_O_eV": 0.29}, "trapped_electrons": {"of_the_highest_filled_level": "In with 5 O has 17% (and gains 0.54 e), In with 5 O has 17% (and gains 0.44 e)", "closest_of_those_metals": "In–In at 2.88 Å, against 3.41 in the perfect film"}}, "search": "15 relaxations at neighbouring places, 13 NEBs and 14 saddles", "ionising": "It can give electrons to the conduction band. In r²SCAN the lowest such way found has its top 0.69 eV over the start. That is only an upper bound, and has no rate, since the band lies well over its true edge at this k-point.", "hops": [{"hop": "the vacancy moves", "saddles_on_the_way": 2, "at_the_highest": "a rearrangement on the way", "film's_change": {"furthest_move": "O by 2.73 Å", "move_over_0.5_Å": "7 O and 1 In", "bonds_broken": "6 In–O", "bonds_made": "7 In–O"}, "saddle": {"its_unstable_mode_moves_most": "O", "moving_O's_metals": "In at 2.15 Å (5 O), In at 2.17 Å (6 O), In at 2.32 Å (3 O)", "atoms_within_3.5_Å_of_the_moving_O_xyz": "O 0.00 0.00 0.00; In -0.95 -0.80 1.75; In -0.26 0.08 -2.15; In -0.57 2.08 0.86; O -2.58 -0.59 0.41; O 1.02 -0.29 2.72; O 0.65 -1.94 -2.30; In 0.41 -3.03 -0.48; O 2.99 1.05 -0.06; O -1.39 1.01 2.81; Si -2.71 -1.74 -0.77; O 1.41 1.39 -2.66; O -2.22 -1.16 -2.21; In 2.50 1.22 1.87; O -1.73 -2.99 -0.33", "imaginary_wavenumber_cm⁻¹": 110}, "end": {"trapped_electrons": {"of_the_highest_filled_level": "In with 2 O has 43% (and gains 1.00 e)"}, "metals_about_the_emptied_site": "In3"}, "end_over_the_start_eV": {"r²SCAN": -0.97, "HSE06": -1.01, "DD-PBE0": -1.05, "HISS": -1.16, "HSE06, relaxed": -1.01}, "barrier_eV": {"r²SCAN": 0.63, "HSE06": 0.7, "DD-PBE0": 0.74, "HISS": 0.86, "HSE06, relaxed": 0.76}, "barrier's_range_across_methods": {"eV": 0.23, "percent_of_their_mean": 31}, "repeats": [{"method": "r²SCAN in VASP 6.6.1, with its usual PAW potentials (In_d, Si, O and H), at 600 eV and at the same k-point and structures. Where a filled level lies within 0.5 eV of the conduction edge, the lower of a singlet and a triplet is taken. A charged cell's PBEsol start warns of BRMIX, as it begins from neutral atoms.", "barrier_eV": 0.61}], "zero-point_change_eV": -0.02, "rates": {"100 °C": {"prefactor_THz": 4.4, "log10_of_the_rate_per_second": {"HSE06": 3.2, "DD-PBE0": 2.6, "HISS": 1.1}, "range_in_decades": 2.1}, "250 °C": {"prefactor_THz": 4.2, "log10_of_the_rate_per_second": {"HSE06": 5.9, "DD-PBE0": 5.5, "HISS": 4.4}, "range_in_decades": 1.5}, "400 °C": {"prefactor_THz": 4.1, "log10_of_the_rate_per_second": {"HSE06": 7.4, "DD-PBE0": 7.0, "HISS": 6.2}, "range_in_decades": 1.2}}, "notes": ["At the saddle, in r²SCAN and relaxed HSE06, the highest filled level lies over the conduction edge or within 0.3 eV of it, so in a larger cell the band may take its electrons."]}], "notes": ["The search went on past any minimum in which its electrons stayed on the same two metals, or in the same lone pair of a Sn, Sb or Ge, and counted that as its own site.", "At the start, in r²SCAN, the highest filled level lies over the conduction edge or within 0.3 eV of it, so in a larger cell the band may take its electrons."]}], "note_on_the_runs": "A run of rough relaxations has up to four, with the time of all and the steps of the longest.", "run_times": ["rough r²SCAN relaxations of a search, in our DFT code, 8 runs (154 atoms): 293 to 754 s each on 4 vCPUs (AMD EPYC).", "rough r²SCAN bands, with their saddles and descents, in our DFT code, 54 runs (154 atoms): 270 to 3,616 s each on 4 vCPUs (AMD EPYC, Intel Xeon).", "r²SCAN saddle search and single point, in our DFT code, 5 runs (154 atoms): 252 to 625 s each on 8 vCPUs (AMD EPYC, Intel Xeon).", "single points in HSE06, DD-PBE0, HISS, with the search for lower states, in our DFT code, 8 runs (154 atoms): 35 to 101 s each on one H100.", "HSE06 saddle search and single point, in our DFT code, 4 runs (154 atoms): 26 to 51 s each on one H100.", "r²SCAN relaxation and single point, in our DFT code, 4 runs (154 atoms): 312 to 580 s each on 8 vCPUs (AMD EPYC, Intel Xeon).", "HSE06 relaxation and single point, in our DFT code, 4 runs (154 atoms): 20 to 24 s each on one H100.", "the whole cell's rough r²SCAN force constants, by finite differences, in our DFT code, 8 runs (154 atoms): 134 to 170 s each on one H100.", "single points in r²SCAN, HSE06, DD-PBE0, HISS, with the search for lower states, in our DFT code, 3 runs (154 atoms): 36 to 46 s each on one H100."]}